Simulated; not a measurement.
{"formula": "ZrZnAl", "space_group": "Imma", "property": "a calculation that gave no result", "of": {"calculation": "magnetocrystalline anisotropy", "settings": {"functional": "r2SCAN", "self-consistent": false}}, "method": {"name": "magnetocrystalline anisotropy, for the crystal as relaxed in r²SCAN", "program": "dft"}, "caution": "The crystal's structure or ground state is in some doubt; see the notes after the results.", "structure": {"cell": {"a": 5.199, "b": 5.308, "c": 7.405}, "sites": [["Zr", "4e", 0, 0.25, 0.6277], ["Zn", "4c", 0.25, 0.25, 0.25], ["Al", "4a", 0, 0, 0]], "relaxed_in": "r²SCAN", "starting_structure": "a guess, made by putting other elements into another crystal's structure, and relaxing or resizing it with learned potentials"}, "ground_state": {"method": "r²SCAN", "program": "dft", "energy_above_hull_meV_per_atom": 0, "magnetic_order": "antiferromagnetic", "kind_of_order_is_decided_in_this_method": false}, "notes_on_the_results": {"notes": ["The anisotropy is not settled, since the spins' response to spin–orbit coupling could not be solved.", "The remaining notes are on the crystal's structure and ground state.", "The magnetic order is undecided, since the lowest states are too close to rank with confidence. DFT often gives a metal weak moments that the real one lacks, so this one's may not be real.", "In its magnetic order, a distortion strains the crystal by up to 0.3% and shifts atoms by up to 0.01 Å, which is averaged out in the structure that is given."]}, "run_times": {"this_calculation": ["r²SCAN single point with force-theorem magnetic anisotropy, stopped by an error (12 atoms, 196 k-points, spin-polarised): 38 s on 16 vCPUs (AMD EPYC)."]}}